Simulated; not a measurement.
{"series": "N₂ molecules in amorphous InGaZnO₄ (cooled at 3 K/ps)", "what_changes": "the site", "about": "These values are gathered from the members' own records, and the series may have further members that aren't given here. A pair of members is compared in the methods that have both. The methods disagree on it if two put it in opposite orders, each by more than any stated margin, and it's otherwise too close to tell if one is within that margin. Signs are counted likewise. A percentage is null where the mean size is within the margin. Agreement between methods doesn't show that they're right.", "quantities": [{"quantity": "the barrier of the lowest hop found at charge 0 (N₂ moves to another place), in eV", "methods_and_checks": ["Plane-wave PAW DFT in our DFT code, in periodic amorphous cells of about 72 metal atoms that a learned potential quenched and r²SCAN relaxed. r²SCAN found the structures, and the hybrids are single points there. DD-PBE0 has 1/ε∞ of exact exchange, and HISS is a double range-separated hybrid. Each site is an O that was chosen beside its cell's widest void. \"HSE06, relaxed\" is no single point, but has each structure converged again in HSE06. At each charge DFT relaxed starting structures about the site. Where a first round of those gave a form of the wanted sort, with an even number of electrons, a learned potential proposed more. The lowest form of that sort was taken, which needn't be the lowest in the cell. Where hops were searched, it then settled, step by step, into any lower minimum that it reaches with its charge kept, either over less than 0.2 eV or, if that minimum is no hop away, by a way no higher than its lowest hop. The film wasn't annealed about it. Only whole, neutral N₂ was searched. The first starts lay within about 3.5 Å of the chosen O, and were followed wherever they relaxed to. No dispersion correction was added, which would lower a molecule's energy in the film. Its turning and rattling are treated as harmonic vibrations, which is crude in a wide void. A hop moves the defect by over 1.5 Å, or changes which anions are bonded to each other. It keeps its charge all the way, and in r²SCAN has a barrier back of at least 0.15 eV. Ways on which the charge leaves for a band weren't aimed at, and don't count. A hop may only cross the void that it's in, and leaving that can take several times as much, so the lowest doesn't show how mobile it is. It starts beside its cell's widest void, so the barriers to leaving that are probably higher than those between narrower places. A hop's barrier is r²SCAN's highest saddle over the start, with no zero-point energy or correction for images. Where it has several, those within 0.1 eV of that one were tested too, and some lower ones, as where its prefactor is large. Its rate adds the waiting time over any of them that lengthens the wait by a quarter or more in some method. An untested one may still be the slowest. A rate is along that one way, and counts no time in any minimum but the start. A hop's end may fall further. A single hop may be undone, so these aren't the activation energies of diffusion. A hop is a site's lowest of its sort in r²SCAN, even where the defect would sooner ionise. A site has no value where none of that sort was converged, and may have none where its search suggests a lower one, so those that have one needn't be typical. Nor has it one in a method in which the hop is shallow, with a filled level at its start or a counted saddle over the conduction edge or within 0.3 eV of it. Of a site's hops that end with the same sort of bonds among anions, only the lowest counts, and none does where a lower way was left unjoined. At 14 sites of seven such defects in two compositions, r²SCAN's search was repeated with about twice the starts and paths. Two, of F and Cl in an O's place, found lower starts and hadn't ended. Of the others' 14 lowest barriers, eight stayed within 0.05 eV, and six fell, by 3 to 23%, so a lower hop is often missed. Converged again in cells four times as large, in r²SCAN at the lower cutoff, 13 barriers moved by 0.06 eV (root mean square; 4% of their mean), and one of them by about 20%. Another, which moves 26 atoms, didn't converge there. At the same structures, 94 r²SCAN barriers, none of them O₂'s, differed in VASP by 0.05 eV (root mean square; 4% of their mean), and the oxide ion's by 9%. Against the RPA at the same structures, 131 barriers of F, Cl, N₂ and the oxide ion differed by 8% in r²SCAN, 4% in HSE06, 5% in DD-PBE0 and 14% in HISS (root mean squares, over their mean of 1.3 eV). These defects' prefactors weren't tested, and nor was the harmonic approximation. We know of no measured barrier or rate that is surely this defect's, so these values are unchecked."], "members": [{"member": "cell 1, site 96", "r²SCAN": 1.44, "HSE06": 1.36, "DD-PBE0": 1.34, "HISS": 1.3, "HSE06, relaxed": 1.36}, {"member": "cell 2, site 127", "r²SCAN": 1.9, "HSE06": 1.89, "DD-PBE0": 1.86, "HISS": 1.77, "HSE06, relaxed": 1.87}, {"member": "cell 3, site 87", "r²SCAN": 1.9, "HSE06": 1.98, "DD-PBE0": 2.0, "HISS": 2.18, "HSE06, relaxed": 1.98}, {"member": "cell 4, site 124", "r²SCAN": 2.19, "HSE06": 2.27, "DD-PBE0": 2.28, "HISS": 2.36, "HSE06, relaxed": 2.26}, {"member": "cell 5, site 153", "note": "It starts from a lower form than the first search's, into which it settled.", "r²SCAN": 0.91, "HSE06": 0.88, "DD-PBE0": 0.87, "HISS": 0.83, "HSE06, relaxed": 0.87}, {"member": "cell 6, site 103", "r²SCAN": 0.95, "HSE06": 1.07, "DD-PBE0": 1.09, "HISS": 1.22, "HSE06, relaxed": 1.07}, {"member": "cell 7, site 129", "r²SCAN": 1.29, "HSE06": 1.34, "DD-PBE0": 1.34, "HISS": 1.33, "HSE06, relaxed": 1.34}, {"member": "cell 8, site 78", "r²SCAN": 2.91, "HSE06": 2.93, "DD-PBE0": 2.95, "HISS": 3.1, "HSE06, relaxed": 2.93}], "agreement": {"margin": 0.05, "all methods": {"on_each_member's_sign": {"agree": 8, "disagree": 0}, "on_each_pair's_order": {"agree": 25, "disagree": 0, "too_close_to_tell": 3}}, "HSE06 against r²SCAN": {"on_each_member's_sign": {"agree": 8, "disagree": 0}, "on_each_pair's_order": {"agree": 25, "disagree": 0, "too_close_to_tell": 3}, "mean_difference": 0.0288, "mean_absolute_difference_as_percent_of_the_mean_size": 3.5, "mean_absolute_difference_in_changes_between_members_as_percent_of_their_mean_size": 10.0}, "DD-PBE0 against r²SCAN": {"on_each_member's_sign": {"agree": 8, "disagree": 0}, "on_each_pair's_order": {"agree": 25, "disagree": 0, "too_close_to_tell": 3}, "mean_difference": 0.03, "mean_absolute_difference_as_percent_of_the_mean_size": 4.4, "mean_absolute_difference_in_changes_between_members_as_percent_of_their_mean_size": 12.4}, "HISS against r²SCAN": {"on_each_member's_sign": {"agree": 8, "disagree": 0}, "on_each_pair's_order": {"agree": 25, "disagree": 0, "too_close_to_tell": 3}, "mean_difference": 0.075, "mean_absolute_difference_as_percent_of_the_mean_size": 9.6, "mean_absolute_difference_in_changes_between_members_as_percent_of_their_mean_size": 26.1}, "HSE06, relaxed against r²SCAN": {"on_each_member's_sign": {"agree": 8, "disagree": 0}, "on_each_pair's_order": {"agree": 25, "disagree": 0, "too_close_to_tell": 3}, "mean_difference": 0.0238, "mean_absolute_difference_as_percent_of_the_mean_size": 3.6, "mean_absolute_difference_in_changes_between_members_as_percent_of_their_mean_size": 10.4}}}, {"quantity": "the formation energy at charge 0, in eV", "methods_and_checks": ["Plane-wave PAW DFT in our DFT code, in periodic amorphous cells of about 72 metal atoms that a learned potential quenched and r²SCAN relaxed. r²SCAN found the structures, and the hybrids are single points there. DD-PBE0 has 1/ε∞ of exact exchange, and HISS is a double range-separated hybrid. Each site is an O that was chosen beside its cell's widest void. \"HSE06, relaxed\" is no single point, but has each structure converged again in HSE06. At each charge DFT relaxed starting structures about the site. Where a first round of those gave a form of the wanted sort, with an even number of electrons, a learned potential proposed more. The lowest form of that sort was taken, which needn't be the lowest in the cell. Where hops were searched, it then settled, step by step, into any lower minimum that it reaches with its charge kept, either over less than 0.2 eV or, if that minimum is no hop away, by a way no higher than its lowest hop. The film wasn't annealed about it. Only whole, neutral N₂ was searched. The first starts lay within about 3.5 Å of the chosen O, and were followed wherever they relaxed to. No dispersion correction was added, which would lower a molecule's energy in the film. Its turning and rattling are treated as harmonic vibrations, which is crude in a wide void. A formation energy counts from the free molecule at rest. A site that has no such form, as one that traps nothing, has no value. At 30 sites of ten such defects in three compositions, r²SCAN's search was repeated with up to twice the starts and other random shakes. Of their 55 forms, 51 kept their energy within 0.05 eV. The other four differed by 0.3 to 0.5 eV (20 to 35% of r²SCAN's mean gap), two each way, so a search can miss a lower form. In cells four times as large, relaxed again in r²SCAN at the lower cutoff and with no new search, 55 formation energies moved by 0.13 eV, and 39 levels by 0.12 (root mean squares; both about 9% of that gap). Those of charged added O, of two holes and of two trapped electrons moved by up to 0.5. At the same structures, 16 r²SCAN levels differed in VASP by 0.04 eV, and 47 formation energies by 0.08 (root mean squares; 3 and 6% of that gap). No energy or level of this defect in an amorphous film was compared with a measurement, so those and their trends with composition are unchecked."], "members": [{"member": "cell 1, site 96", "r²SCAN": 1.14, "HSE06": 1.51, "DD-PBE0": 1.47, "HISS": 1.32, "HSE06, relaxed": 1.51}, {"member": "cell 2, site 127", "r²SCAN": 0.76, "HSE06": 1.14, "DD-PBE0": 1.11, "HISS": 1.03, "HSE06, relaxed": 1.15}, {"member": "cell 3, site 87", "r²SCAN": 0.92, "HSE06": 1.29, "DD-PBE0": 1.23, "HISS": 1.04, "HSE06, relaxed": 1.28}, {"member": "cell 4, site 124", "r²SCAN": 1.01, "HSE06": 1.42, "DD-PBE0": 1.38, "HISS": 1.32, "HSE06, relaxed": 1.41}, {"member": "cell 5, site 153", "note": "A form of it settled lower while its hops were searched.", "r²SCAN": 1.1, "HSE06": 1.48, "DD-PBE0": 1.45, "HISS": 1.35, "HSE06, relaxed": 1.49}, {"member": "cell 6, site 103", "r²SCAN": 0.67, "HSE06": 0.93, "DD-PBE0": 0.87, "HISS": 0.67, "HSE06, relaxed": 0.92}, {"member": "cell 7, site 129", "r²SCAN": 1.18, "HSE06": 1.55, "DD-PBE0": 1.51, "HISS": 1.39, "HSE06, relaxed": 1.55}, {"member": "cell 8, site 78", "r²SCAN": 1.14, "HSE06": 1.55, "DD-PBE0": 1.51, "HISS": 1.38, "HSE06, relaxed": 1.56}], "agreement": {"margin": 0.05, "all methods": {"on_each_member's_sign": {"agree": 8, "disagree": 0}, "on_each_pair's_order": {"agree": 19, "disagree": 0, "too_close_to_tell": 9}}, "HSE06 against r²SCAN": {"on_each_member's_sign": {"agree": 8, "disagree": 0}, "on_each_pair's_order": {"agree": 23, "disagree": 0, "too_close_to_tell": 5}, "mean_difference": 0.369, "mean_absolute_difference_as_percent_of_the_mean_size": 37.2, "mean_absolute_difference_in_changes_between_members_as_percent_of_their_mean_size": 20.7}, "DD-PBE0 against r²SCAN": {"on_each_member's_sign": {"agree": 8, "disagree": 0}, "on_each_pair's_order": {"agree": 23, "disagree": 0, "too_close_to_tell": 5}, "mean_difference": 0.326, "mean_absolute_difference_as_percent_of_the_mean_size": 33.0, "mean_absolute_difference_in_changes_between_members_as_percent_of_their_mean_size": 25.2}, "HISS against r²SCAN": {"on_each_member's_sign": {"agree": 8, "disagree": 0}, "on_each_pair's_order": {"agree": 19, "disagree": 0, "too_close_to_tell": 9}, "mean_difference": 0.198, "mean_absolute_difference_as_percent_of_the_mean_size": 19.9, "mean_absolute_difference_in_changes_between_members_as_percent_of_their_mean_size": 50.8}, "HSE06, relaxed against r²SCAN": {"on_each_member's_sign": {"agree": 8, "disagree": 0}, "on_each_pair's_order": {"agree": 23, "disagree": 0, "too_close_to_tell": 5}, "mean_difference": 0.369, "mean_absolute_difference_as_percent_of_the_mean_size": 37.2, "mean_absolute_difference_in_changes_between_members_as_percent_of_their_mean_size": 23.6}}}]}